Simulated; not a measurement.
{"property": "nucleation of a metal on a surface: a small cluster, flat against heaped", "metal": "Sb", "atoms": 2, "substrate": "Cu(100)", "series": ["Sb clusters on Cu(100), by the number of atoms", "Clusters of 2 atoms on Cu(100), by the metal", "Clusters of 2 Sb atoms, by the substrate"], "slab": "The slab was cut from the bulk crystal, and its lowest 32 atoms are held. Its cell has 80 atoms.", "method": "Plane-wave PAW DFT, with a dipole correction, a 3×3 k-mesh and 0.15 eV of Gaussian smearing, from which the energies are extrapolated to none. r²SCAN+rVV10 (cutoff 450 eV) chose the structures. RPBE (420 eV) and PBEsol (420 eV) relaxed those again wherever they give a value, with no wider search. Each of these has its own lattice constant. In the DFT code each final energy had a search for lower electronic states with collinear spins, which doesn't try every magnetic order. There is no spin–orbit, zero-point or thermal term, and no vibrations were calculated. The free atom is in each method's lowest state, which needn't be the real atom's.", "search": "The learned potentials PET-MAD-S v1.6.0 and PET-OMat-S v1.0.0 (with D3) relaxed 200 random, grown and altered starts, and any that split or came within 4.3 Å of its periodic image was dropped. r²SCAN+rVV10 at 450 eV on a 2×2 k-mesh shifted off Γ began to relax 5 of their low structures, and went on with 2, of which 1 had the full settings. A potential also chose some of the relaxations' steps, but every structure here ends on DFT's own forces (at most 0.06 eV/Å, or 0.08 in the other relaxed methods).", "definitions": "A cluster is heaped if an atom sits on top of others, or stands over 1.2 Å above one and clearly further from the slab, so an upright one counts. Any other is called flat, and can be tilted, puckered or even three-dimensional. Either may be a saddle. One under which a bond of the slab has parted counts apart, as reacted. Reactions, alloying and defects weren't searched for. But for their difference, the energies are of the lower of flat and heaped, and a positive binding is a gain.", "known_errors": "This method missed our own marks against measurements. In r²SCAN+rVV10, dimers' binding on metals had a median error of 47% (0.09 eV; always guessing the measured median gives 34%), too strong in 6 of 14, with the right sign in 10 of 11 changes over 0.1 eV. Lone atoms' binding, nearly all on metals, had a median error of 26% (0.53 eV; always guessing the measured median gives 15%), too strong in 21 of 26, with the right sign in 48 of 62 changes over 0.1 eV. Whether the flat cluster of six is the lower gave the observed wetting in 50 of 59 pairs, and wrongly said 'wets' in 9 and 'does not wet' in 0, while guessing that metals alone are wetted gets 50. No nitride, silica or passivated face was among these. A search of twice the effort from another seed, on 25 random pairs of this sort, ended over 0.1 eV lower for 8 of 129 structures and as much higher for 1 (by at most 1.2 eV, or 11% of that one's binding against free atoms). It found 6 forms that the first hadn't, and missed 3. With a denser mesh (and a metal one layer thicker) or a wider sheet, the binding per atom of 12 clusters of four against free atoms moved by at most 0.09 eV (2%). Heaped less flat moved by at most 0.11 eV (10% of its mean size), but for one case whose new search missed the lowest heap, by 2.0 eV.", "energies_eV": {"binding per atom, against lone adatoms": {"r²SCAN+rVV10": 0.06, "RPBE": 0.07, "PBEsol": 0.09}, "binding of the last atom, against a lone adatom": {"r²SCAN+rVV10": 0.12, "RPBE": 0.15, "PBEsol": 0.18}, "binding per atom, against free atoms": {"r²SCAN+rVV10": 3.88, "RPBE": 3.09, "PBEsol": 4.11}}, "agreement_on_the_sign": {"binding per atom, against lone adatoms": "all 3 methods agree"}, "forms_not_found": {"heaped": "Of the heaped structures that r²SCAN+rVV10 followed, 1 became flat."}, "structures_in_r²SCAN+rVV10": {"surface_cell_ang": [[10.07, 0.0], [0.0, 10.07]], "flat": {"shape": "a line", "raised_atoms": 0, "distances_between_neighbours_ang": [2.92], "each_atom's_nearest_in_the_slab_ang": ["Cu 2.55, Cu 2.55, Cu 2.69, Cu 2.69", "Cu 2.55, Cu 2.55, Cu 2.69, Cu 2.69"], "heights_over_the_clean_slab's_highest_atom_but_H_ang": [1.93, 1.93], "largest_move_of_a_slab_atom_but_H_ang": 0.14, "bader_charge_e": 0.05, "atoms'_Hirshfeld_moments_muB": [0.0, 0.0], "moment_of_the_cell_muB": 0.0, "work_function_eV": 4.64, "binding_within_the_cluster_lifted_off_and_frozen_eV": 2.11, "binding_of_that_frozen_cluster_to_the_slab_eV": 5.65, "distance_to_its_periodic_image_ang": 7.2, "atoms_from_its_middle_ang": ["Sb 1.46 0.00 0.00", "Sb -1.46 0.00 0.00"], "nearest_slab_atoms_ang": ["Cu 2.55 1.30 -1.90", "Cu -2.55 1.30 -1.90", "Cu 2.55 -1.30 -1.90", "Cu -2.55 -1.31 -1.90", "Cu 0.00 -1.34 -1.82", "Cu 0.00 1.34 -1.82"]}}, "lone_adatom": {"binding_against_the_free_atom_eV": {"r²SCAN+rVV10": 3.82, "RPBE": 3.02, "PBEsol": 4.02}, "in_r²SCAN+rVV10": {"each_atom's_nearest_in_the_slab_ang": ["Cu 2.55, Cu 2.55, Cu 2.55, Cu 2.55"], "heights_over_the_clean_slab's_highest_atom_but_H_ang": [1.81], "largest_move_of_a_slab_atom_but_H_ang": 0.08, "bader_charge_e": 0.0, "atoms'_Hirshfeld_moments_muB": [0.0], "moment_of_the_cell_muB": 0.0, "work_function_eV": 4.68}}, "free_atom's_unpaired_electrons": {"r²SCAN+rVV10": 3.0, "RPBE": 3.0, "PBEsol": 3.0}, "clean_slab_in_r²SCAN+rVV10": {"work_function_eV": 4.6}, "run_times": ["search for a cluster's structures on the learned potential PET-MAD-S v1.6.0, 2 runs (81 to 82 atoms): 153 to 307 s each on 8 vCPUs (AMD EPYC).", "search for a cluster's structures on the learned potential PET-OMat-S v1.0.0, 2 runs (81 to 82 atoms): 88 to 283 s each on 8 vCPUs (AMD EPYC).", "r²SCAN+rVV10 points of a first look at a cluster (first steps chosen on PET-MAD-S v1.6.0, corrected to them), in the DFT code, 3 runs (81 to 82 atoms): 99 to 197 s each on 8 vCPUs (Intel Xeon).", "r²SCAN+rVV10 points of a first look at a cluster (first steps chosen on PET-OMat-S v1.0.0, corrected to them), in the DFT code, 3 runs (82 atoms): 99 to 157 s each on 8 vCPUs (AMD EPYC, Intel Xeon).", "r²SCAN+rVV10 points that relax a cluster (first steps chosen on PET-OMat-S v1.0.0, corrected to them), in the DFT code (82 atoms): 489 s on 8 vCPUs (AMD EPYC 9755).", "r²SCAN+rVV10 points that relax a cluster, with the search for lower states (first steps chosen on PET-OMat-S v1.0.0, corrected to them), in the DFT code (82 atoms): 530 s on 16 vCPUs (AMD EPYC).", "RPBE points that relax a cluster, with the search for lower states (first steps chosen on PET-OMat-S v1.0.0, corrected to them), in the DFT code (82 atoms): 292 s on 16 vCPUs (AMD EPYC).", "PBEsol points that relax a cluster, with the search for lower states (first steps chosen on PET-OMat-S v1.0.0, corrected to them), in the DFT code (82 atoms): 538 s on 16 vCPUs (AMD EPYC 9755).", "r²SCAN+rVV10 single points of a cluster lifted off its slab, with the search for lower states, in the DFT code (2 atoms): 51 s on 8 vCPUs (AMD EPYC 9755).", "r²SCAN+rVV10 relaxation of a bulk metal in the DFT code (1 atoms): 8 s on 8 vCPUs (AMD EPYC).", "r²SCAN+rVV10 relaxation of a clean slab (80 atoms): 418 s on 16 vCPUs (AMD EPYC).", "test of whether clusters break a slab's bonds, on the learned potential PET-MAD-S v1.6.0 (84 atoms): 144 s on 4 vCPUs (AMD EPYC).", "test of whether clusters break a slab's bonds, on the learned potential PET-OMat-S v1.0.0 (84 atoms): 74 s on 4 vCPUs (AMD EPYC).", "r²SCAN+rVV10 points that relax a cluster, with the search for lower states (first steps chosen on PET-MAD-S v1.6.0, corrected to them), in the DFT code (81 atoms): 533 s on 16 vCPUs (AMD EPYC).", "RPBE relaxation of a bulk metal in the DFT code (1 atoms): 6 s on 8 vCPUs (AMD EPYC).", "RPBE relaxation of a clean slab, 2 runs (80 atoms): 22 to 231 s each on 16 vCPUs (AMD EPYC).", "RPBE points that relax a cluster, with the search for lower states (first steps chosen on PET-MAD-S v1.6.0, corrected to them), in the DFT code (81 atoms): 498 s on 16 vCPUs (Intel Xeon).", "PBEsol relaxation of a bulk metal in the DFT code (1 atoms): 7 s on 8 vCPUs (AMD EPYC).", "PBEsol relaxation of a clean slab, 2 runs (80 atoms): 21 to 212 s each on 16 vCPUs (AMD EPYC).", "PBEsol points that relax a cluster, with the search for lower states (first steps chosen on PET-MAD-S v1.6.0, corrected to them), in the DFT code (81 atoms): 319 s on 16 vCPUs (Intel Xeon).", "r²SCAN+rVV10 single point of a clean slab, with the search for lower states, in the DFT code (80 atoms): 384 s on 16 vCPUs (AMD EPYC).", "r²SCAN+rVV10 states of a free atom in the DFT code (1 atoms): 40 s on 8 vCPUs (AMD EPYC).", "RPBE single point of a clean slab, with the search for lower states, in the DFT code (80 atoms): 235 s on 16 vCPUs (AMD EPYC).", "RPBE states of a free atom in the DFT code (1 atoms): 14 s on 8 vCPUs (AMD EPYC).", "PBEsol single point of a clean slab, with the search for lower states, in the DFT code (80 atoms): 212 s on 16 vCPUs (AMD EPYC).", "PBEsol states of a free atom in the DFT code (1 atoms): 12 s on 8 vCPUs (AMD EPYC)."]}